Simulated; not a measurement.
{"reaction": "ReCl5 + CH3 → ReCl4 + CH3Cl", "what": "Abstraction in the gas: CH3 takes Cl from Re.", "about": "One reaction of two uncharged molecules in the gas. The first is a precursor for atomic layer or chemical vapour deposition, a fragment of one or the product of its earlier exchanges, and the other a co-reactant, etchant, by-product or radical that it may meet. Such reactions run where doses overlap, and are only analogues of those on a surface. The reaction was listed by rule, so the same pair may react faster in another way, and its molecules may never have been made. Each is taken as a monomer, though some, such as BH3 and many of Al's, dimerise. Formulas show which atoms are joined, and no multiple bonds.", "method": {"program": "PySCF 2.15.1, in Gaussian basis sets with density fitting. Elements beyond Kr have scalar-relativistic core potentials, and lighter ones no relativity.", "search": "The learned potential OrbMol-v2 searched each molecule's shapes, conformers and spins. It sought the path from random guesses with the bonds half made, and by drawing the free molecules together, and followed each saddle down on both sides. Isomers of one complex are taken to interconvert freely.", "structures": "The lowest few forms of each molecule and the lowest path's saddles were relaxed in ωB97X-D3(BJ), in def2-TZVP with def2-SVP on C and H. So were that path's intermediates, and the reactants' complex and the deepest one where the potential binds them by over 34 kJ/mol, in one whole spin. That functional also gave the harmonic vibrations (by finite differences), the dipoles, the Mayer bond orders and the Hirshfeld charges, whose free atoms are spherical, spin-restricted Hartree–Fock ones.", "energies": "Single points on those structures in def2-TZVPD, with no counterpoise correction. ωB97M-V is the main method, and each molecule has the spin that is lowest in it. Open shells are unrestricted, and so is a singlet saddle, pair's complex or molecule with a partly filled d shell, where ωB97X-D3(BJ) finds that lower. Those states were tested for stability only in that functional, from which the others start. The d⁰ molecules of Cr, Ru and Os were tested too, unless a doubt says otherwise, but are taken as open shells only where all four functionals prefer that by 8 kJ/mol or more, since exact exchange favours it. Other singlet molecules are restricted and untested. r²SCAN has no exact exchange, and usually puts barriers too low. Spin–orbit coupling is left out, but for the levels of free O, OH and halogen atoms, which are from separate first-order PBE0 runs in our DFT code.", "CCSD(T)": "On restricted Hartree–Fock orbitals with a frozen core, in def2-TZVPP, plus MP2's change on going to def2-QZVPP. It isn't extrapolated to a complete basis. Transition metals' outer s and p shells, and the d shells of Ga to Br and In to I, are correlated in these valence bases with no counterpoise correction, which overbinds their saddles and complexes (by up to 26 kJ/mol, or 39%, in a few tests in MP2).", "thermal_terms": "Ideal gases at 1 bar, of rigid rotors with unscaled harmonic vibrations, each in one conformer. The entropy of modes under about 100 cm⁻¹ is damped by Grimme's formula. All the methods share these terms.", "rates": "Transition-state theory from the free reactants over each saddle, with Eckart's tunnelling. That is in series with their meeting, as hard spheres 5 Å across, and with the products' parting, by detailed balance with such a meeting (or for a single product, with its falling apart at kT/h). They're forward rates, in the limit of high pressure, with any complex in a steady state. An error of 10 kJ/mol changes one eightfold at 300 °C. The shared entropies' error can be tenfold too, and isn't in the spread."}, "known_errors": ["Against measurements on small molecules, ωB97M-V missed three of our five marks. Its reaction enthalpies are off by 7 kJ/mol on average (8%) in 27 cases with no transition metal, which passed, and by 20 (24%) in 14 with one, which missed. Its 16 rates of abstraction are off threefold on average, which passed. Its 12 other rates are off twentyfold, and their changes between like cases by 106%, which missed. The worst are its only two of transition metals: Ti(NMe2)4 with NH3 is ten million times too slow, for no known reason, and Fe(CO)4 with H2, which changes spin, 20,000 times too fast. Its 20 activation energies are off by 7 kJ/mol (42%), which missed. In that order CCSD(T), which lacks that Ti case, is off by 6%, 16%, elevenfold, eightfold and 21%. Four more cases have no calculated rate. Nearly all the rates are of silanes and germanes, and none is of Mo, W, Ru, Rh or Ir, nor of an exchange between centres, a silylation, an addition to an oxo or a transfer of O.", "In 47 random cases with a rate, most of them small, a separate search from other random starts gave one over ten times higher in 1 (2%), by 300,000 times, and over ten times lower in 2.", "DFT refines only the potential's lowest saddle for a stage, unless that fails. "], "molecules": {"ReCl5": {"spin": "triplet", "other_spins_over_it_kJ_mol": {"singlet, as one determinant that mixes spins (⟨S²⟩ is 1.00 in ωB97M-V), so the pure spin's gap can be twice this": {"ωB97M-V": 32.3, "PW6B95-D3(BJ)": 27.5, "PBE0-D3(BJ)": 29.9, "r²SCAN-D4": 32.7}}, "reacting_bonds": ["Re–Cl 2.29 Å, order 1.04"], "charges_e": ["Re +0.46"], "dipole_D": 0.01, "symmetry_number": 6}, "CH3": {"spin": "doublet", "dipole_D": 0.0, "symmetry_number": 6}, "ReCl4": {"spin": "quartet", "other_spins_over_it_kJ_mol": {"doublet": {"ωB97M-V": 17.3, "PW6B95-D3(BJ)": 12.8, "PBE0-D3(BJ)": 22.9, "r²SCAN-D4": 31.2}}, "charges_e": ["Re +0.44"], "dipole_D": 0.0, "symmetry_number": 4}, "CH3Cl": {"spin": "singlet", "reacting_bonds": ["C–Cl 1.77 Å, order 0.97"], "charges_e": ["C -0.08"], "dipole_D": 1.95, "symmetry_number": 3}}, "reaction_enthalpy_at_298_K_kJ_mol": {"ωB97M-V": -106.5, "PW6B95-D3(BJ)": -88.6, "PBE0-D3(BJ)": -85.8, "r²SCAN-D4": -55.9, "CCSD(T)": -84.8, "range": "50.6 kJ/mol, 60% of their mean size", "signs": "agree"}, "of_which_zero_point_kJ_mol": 16.3, "reaction_entropy_at_298_K_J_mol_K": 22.9, "ωB97M-V_reaction_free_energy_at_1_bar_kJ_mol": {"100 °C": -114.5, "200 °C": -115.5, "300 °C": -116.0, "400 °C": -116.3}, "paths": [{"whole_spin": "quartet", "tries": 240, "path": "The lowest found. A lower one may exist.", "stages": [{"saddle_between": "the reactants' complex and the products' complex, by descents in DFT", "imaginary_mode_cm-1": "306i", "enthalpy_over_the_free_reactants_at_298_K_kJ_mol": {"ωB97M-V": 8.8, "PW6B95-D3(BJ)": -3.2, "PBE0-D3(BJ)": -4.9, "r²SCAN-D4": -7.4, "CCSD(T)": 12.2, "range": "19.6 kJ/mol, of values near zero", "signs": "differ"}, "of_which_zero_point_kJ_mol": 7.2, "entropy_at_298_K_J_mol_K": -107.3, "parting": ["Re–Cl 2.20 Å, order 1.15"], "forming": ["C–Cl 2.55 Å, order 0.18"], "charge_on_the_first_reactants_atoms_e": -0.1, "spin_on_them": 2.25, "structure_Å": "Re 0.00 0.00 0.00; Cl -0.68 -1.97 0.74; Cl -1.45 0.77 -1.47; Cl 1.18 -1.00 -1.70; Cl 1.87 0.98 0.69; Cl -1.15 1.07 1.68; C -3.53 -0.56 -2.10; H -3.65 -1.03 -1.12; H -4.16 0.30 -2.34; H -3.06 -1.12 -2.90"}], "lowest_complexes_found": [{"what": "the products' complex", "enthalpy_over_the_free_reactants_at_298_K_kJ_mol": {"ωB97M-V": -166.4, "PW6B95-D3(BJ)": -145.1, "PBE0-D3(BJ)": -145.2, "r²SCAN-D4": -114.0, "range": "52.4 kJ/mol, 37% of their mean size", "signs": "agree"}, "entropy_at_298_K_J_mol_K": -118.2, "parting": ["Re–Cl 2.54 Å, order 0.42"], "forming": ["C–Cl 1.79 Å, order 0.90"], "charge_on_the_first_reactants_atoms_e": -0.16, "spin_on_them": 2.99}]}], "rates": {"°C": [100, 200, 300, 400], "log10_rate_constant_cm3_per_molecule_and_s": {"ωB97M-V": [-13.4, -13.0, -12.8, -12.7], "PW6B95-D3(BJ)": [-11.7, -11.7, -11.7, -11.7], "PBE0-D3(BJ)": [-11.5, -11.5, -11.6, -11.6], "r²SCAN-D4": [-11.1, -11.3, -11.4, -11.4], "CCSD(T)": [-13.8, -13.4, -13.1, -12.9], "range": [2.7, 2.1, 1.7, 1.5]}, "ωB97M-V_log10_chance_per_collision": [-4.1, -3.9, -3.7, -3.5], "ωB97M-V_limited_at_300_°C_by": "a saddle", "ωB97M-V_tunnelling_factor_at_the_highest_saddle": [1.1, 1.0, 1.0, 1.0]}, "doubts": ["An open 5d shell has strong spin–orbit coupling, which is left out, and can move these energies by tens of kJ/mol."], "run_times": ["search over shapes, conformers and spins, with the learned potential OrbMol-v2, 4 runs (4 to 6 atoms): 13 to 32 s each on 4 vCPUs (AMD EPYC).", "ωB97X-D3(BJ) relaxations and vibrations, and single points in four functionals, in PySCF, 2 runs (5 to 6 atoms): 3,505 to 4,381 s each on 16 vCPUs (AMD EPYC).", "ωB97X-D3(BJ) relaxations and vibrations, and single points in four functionals, in PySCF, 2 runs (4 to 5 atoms): 17 to 38 s each on 4 vCPUs (AMD EPYC).", "search for a reaction's path, with the learned potential OrbMol-v2, 2 runs (10 atoms): 264 to 267 s each on 16 vCPUs (AMD EPYC).", "ωB97X-D3(BJ) saddle search and vibrations, and single points in four functionals, in PySCF (10 atoms): 4,313 s on 8 vCPUs (Intel Xeon).", "ωB97X-D3(BJ) relaxation of a complex, its vibrations, and single points in four functionals, in PySCF (10 atoms): 1,451 s on 8 vCPUs (AMD EPYC).", "CCSD(T) in a triple-zeta basis, and MP2 in that and a quadruple-zeta one, in PySCF (10 atoms): 7,776 s on 32 vCPUs (AMD EPYC).", "CCSD(T) in a triple-zeta basis, and MP2 in that and a quadruple-zeta one, in PySCF, 2 runs (5 to 6 atoms): 2,097 to 4,475 s each on 16 vCPUs (AMD EPYC).", "CCSD(T) in a triple-zeta basis, and MP2 in that and a quadruple-zeta one, in PySCF, 2 runs (4 to 5 atoms): 11 to 18 s each on 4 vCPUs (AMD EPYC)."]}